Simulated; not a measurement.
{"property": "nucleation of a metal on a surface: a small cluster, flat against heaped", "metal": "Zn", "atoms": 3, "substrate": "hydroxylated α-Al₂O₃(0001), with 15.3 bridging OH per nm²", "series": ["Zn clusters on hydroxylated α-Al₂O₃(0001), with 15.3 bridging OH per nm², by the number of atoms", "Clusters of 3 atoms on hydroxylated α-Al₂O₃(0001), with 15.3 bridging OH per nm², by the metal", "Clusters of 3 Zn atoms, by the substrate"], "slab": "The slab was cut from the bulk crystal, with 4 Al–O₃–Al layers, of which the lowest is held. Each outer Al was replaced by three H. Its back is bare and relaxed. Its cell has 154 atoms.", "method": "Plane-wave PAW DFT, with a dipole correction, a 2×2 k-mesh and 0.03 eV of Gaussian smearing, from which the energies are extrapolated to none. r²SCAN+rVV10 (cutoff 570 eV) chose the structures. PBEsol (510 eV) and rev-vdW-DF2 (510 eV) relaxed those again wherever they give a value, with no wider search. All are on r²SCAN+rVV10's lattice. In the DFT code each final energy had a search for lower electronic states with collinear spins, which doesn't try every magnetic order. There is no spin–orbit, zero-point or thermal term, and no vibrations were calculated. The free atom is in each method's lowest state, which needn't be the real atom's.", "search": "The learned potentials PET-MAD-S v1.6.0 and PET-OMat-S v1.0.0 (with D3) and a third one relaxed 370 random, grown and altered starts, and any that split or came within 4.3 Å of its periodic image was dropped. r²SCAN+rVV10 at 450 eV on a 1×1 k-mesh shifted off Γ began to relax 16 of their low structures, and went on with 9, of which 2 had the full settings. A potential also chose some of the relaxations' steps, but every structure here ends on DFT's own forces (at most 0.06 eV/Å, or 0.08 in the other relaxed methods).", "definitions": "A cluster is heaped if an atom sits on top of others, or stands over 1.2 Å above one and clearly further from the slab, so an upright one counts. Any other is called flat, and can be tilted, puckered or even three-dimensional. Either may be a saddle. One under which a bond of the slab has parted counts apart, as reacted. Reactions, alloying and defects weren't searched for. But for their difference, the energies are of the lower of flat and heaped, and a positive binding is a gain.", "known_errors": "This method missed our own marks against measurements. In r²SCAN+rVV10, dimers' binding on metals had a median error of 47% (0.09 eV; always guessing the measured median gives 34%), too strong in 6 of 14, with the right sign in 10 of 11 changes over 0.1 eV. Lone atoms' binding, nearly all on metals, had a median error of 26% (0.53 eV; always guessing the measured median gives 15%), too strong in 21 of 26, with the right sign in 48 of 62 changes over 0.1 eV. Whether the flat cluster of six is the lower gave the observed wetting in 50 of 59 pairs, and wrongly said 'wets' in 9 and 'does not wet' in 0, while guessing that metals alone are wetted gets 50. No nitride, silica or passivated face was among these. A search of twice the effort from another seed, on 25 random pairs of this sort, ended over 0.1 eV lower for 8 of 129 structures and as much higher for 1 (by at most 1.2 eV, or 11% of that one's binding against free atoms). It found 6 forms that the first hadn't, and missed 3. With a denser mesh (and a metal one layer thicker) or a wider sheet, the binding per atom of 12 clusters of four against free atoms moved by at most 0.09 eV (2%). Heaped less flat moved by at most 0.11 eV (10% of its mean size), but for one case whose new search missed the lowest heap, by 2.0 eV.", "doubts": ["Some of these results are doubtful; see the notes after them."], "note": "Its flat form's atoms differ in height by 1.0 Å, so that form isn't a level layer.", "energies_eV": {"binding per atom, against lone adatoms": {"r²SCAN+rVV10": 0.16, "PBEsol": 0.2, "rev-vdW-DF2": 0.05}, "binding of the last atom, against a lone adatom": {"r²SCAN+rVV10": 0.46, "PBEsol": 0.51}, "energy per atom over the bulk metal": {"r²SCAN+rVV10": 1.26, "PBEsol": 1.24, "rev-vdW-DF2": 0.87}, "binding per atom, against free atoms": {"r²SCAN+rVV10": 0.43, "PBEsol": 0.34, "rev-vdW-DF2": 0.23}}, "agreement_on_the_sign": {"binding per atom, against lone adatoms": "all 3 methods agree"}, "forms_not_found": {"heaped": "Of the heaped structures that r²SCAN+rVV10 followed, 7 became flat."}, "structures_in_r²SCAN+rVV10": {"surface_cell_ang": [[12.58, 0.0], [-6.29, 10.89]], "flat": {"shape": "planar", "raised_atoms": 0, "distances_between_neighbours_ang": [2.61, 2.63, 2.67], "each_atom's_nearest_in_the_slab_ang": ["O 2.21", "H 2.58, H 2.91", "H 2.86, H 2.89, H 3.03, O 3.22"], "heights_over_the_clean_slab's_highest_atom_but_H_ang": [2.19, 3.19, 2.91], "largest_move_of_a_slab_atom_but_H_ang": 0.05, "bader_charge_e": 0.05, "atoms'_Hirshfeld_moments_muB": [0.0, 0.0, 0.0], "moment_of_the_cell_muB": 0.0, "highest_filled_and_lowest_empty_level_on_the_mesh_from_the_vacuum_eV": [-4.74, -2.26], "binding_within_the_cluster_lifted_off_and_frozen_eV": 0.46, "binding_of_that_frozen_cluster_to_the_slab_eV": 0.83, "distance_to_its_periodic_image_ang": 10.0, "atoms_from_its_middle_ang": ["Zn 0.34 1.38 -0.57", "Zn 1.10 -0.93 0.43", "Zn -1.45 -0.46 0.15"], "nearest_slab_atoms_ang": ["O 0.58 1.66 -2.75", "H 0.28 -1.36 -1.98", "H 1.34 2.29 -2.79", "H -1.92 1.49 -1.90", "H -0.84 3.47 -1.90", "H 2.68 -0.20 -1.91", "H -2.31 -0.84 -2.74", "O -0.16 -0.99 -2.76", "O -2.01 1.22 -2.82"]}}, "lone_adatom": {"binding_against_the_free_atom_eV": {"r²SCAN+rVV10": 0.27, "PBEsol": 0.14, "rev-vdW-DF2": 0.18}, "in_r²SCAN+rVV10": {"each_atom's_nearest_in_the_slab_ang": ["O 2.44, H 2.73, H 2.77"], "heights_over_the_clean_slab's_highest_atom_but_H_ang": [2.4], "largest_move_of_a_slab_atom_but_H_ang": 0.03, "bader_charge_e": 0.02, "atoms'_Hirshfeld_moments_muB": [0.0], "moment_of_the_cell_muB": 0.0, "highest_filled_and_lowest_empty_level_on_the_mesh_from_the_vacuum_eV": [-5.23, -1.45]}}, "free_atom's_unpaired_electrons": {"r²SCAN+rVV10": 0.0, "PBEsol": 0.0, "rev-vdW-DF2": 0.0, "HSE06+D3(BJ)": 0.0}, "bulk_metal_cohesive_energy_eV": {"r²SCAN+rVV10": 1.69, "PBEsol": 1.58, "rev-vdW-DF2": 1.1}, "clean_slab_in_r²SCAN+rVV10": {"band_edges_from_the_vacuum_on_a_3x3_mesh_through_Gamma_eV": [-5.57, -0.57]}, "other_runs": "Those of the lone adatom, the clean slab and the other references are in this pair's record of two atoms, and each smaller cluster's in its own.", "notes_on_the_results": {"doubts": ["The program questioned the state or energy of the flat cluster of 2 in HSE06+D3(BJ) (dispersion_reference_change)."]}, "run_times": ["relaxations with a learned potential, and not DFT, 3 runs (157 atoms): 1 to 18 s each on one shared H100.", "search for a cluster's structures on the learned potential PET-MAD-S v1.6.0 (157 atoms): 944 s on 8 vCPUs (AMD EPYC).", "search for a cluster's structures on the learned potential PET-OMat-S v1.0.0 (157 atoms): 1,271 s on 8 vCPUs (AMD EPYC).", "r²SCAN+rVV10 points of a first look at a cluster, in the DFT code, 3 runs (157 atoms): 11 s each on one H100.", "r²SCAN+rVV10 points of a first look at a cluster (first steps chosen on PET-MAD-S v1.6.0, corrected to them), in the DFT code, 9 runs (157 atoms): 19 to 43 s each on one H100.", "r²SCAN+rVV10 points of a first look at a cluster (first steps chosen on PET-OMat-S v1.0.0, corrected to them), in the DFT code, 4 runs (157 atoms): 18 to 25 s each on one H100.", "r²SCAN+rVV10 points that relax a cluster (first steps chosen on PET-MAD-S v1.6.0, corrected to them), in the DFT code, 7 runs (157 atoms): 22 to 38 s each on one H100.", "r²SCAN+rVV10 points that relax a cluster (first steps chosen on PET-OMat-S v1.0.0, corrected to them), in the DFT code, 2 runs (157 atoms): 27 to 52 s each on one H100.", "r²SCAN+rVV10 points that relax a cluster, with the search for lower states (first steps chosen on PET-MAD-S v1.6.0, corrected to them), in the DFT code, 2 runs (157 atoms): 31 to 35 s each on one H100.", "PBEsol points that relax a cluster, with the search for lower states (first steps chosen on PET-MAD-S v1.6.0, corrected to them), in the DFT code (157 atoms): 29 s on one H100.", "rev-vdW-DF2 points that relax a cluster, with the search for lower states (first steps chosen on PET-MAD-S v1.6.0, corrected to them), in the DFT code (157 atoms): 41 s on one H100.", "r²SCAN+rVV10 single points of a cluster lifted off its slab, with the search for lower states, in the DFT code (3 atoms): 10 s on one H100."]}